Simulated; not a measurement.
{"film": "amorphous In–Zn oxide (In:Zn = 1:3)", "defect": "one added F", "series": "Added F atoms in amorphous In–Zn oxide (In:Zn = 1:3), from site to site", "method": "Plane-wave PAW DFT in our DFT code, at the one k-point (¼, ¼, ¼) and at the film's own fixed lattice. r²SCAN found the structures, with the middle of a smooth cutoff at 330 eV in the searches and then at 540 eV. HSE06, DD-PBE0 and HISS are single points at those structures, at 510 eV. DD-PBE0 has 1/ε∞ = 0.252 of exact exchange, by the film's calculated ε∞, and HISS is a double range-separated hybrid. An even number of electrons was relaxed without spin, and then tested for a lower magnetic state in r²SCAN, but not in the hybrids. \"HSE06, relaxed\" is no single point, but has each structure converged again in HSE06. At each charge DFT relaxed starting structures about the site. Where a first round of those gave a form of the wanted sort, with an even number of electrons, a learned potential proposed more. The lowest form of that sort was taken, which needn't be the lowest in the cell. Where hops were searched, it then settled, step by step, into any lower minimum that it reaches with its charge kept, either over less than 0.2 eV or, if that minimum is no hop away, by a way no higher than its lowest hop. The film wasn't annealed about it. Only the ion F⁻ was searched, between the film's atoms or in the place of an O that it pushes out. The first starts lay within about 3.5 Å of the chosen O, and were followed wherever they relaxed to. A hop moves the defect by over 1.5 Å, or changes which anions are bonded to each other. It keeps its charge all the way, and in r²SCAN has a barrier back of at least 0.15 eV. Ways on which the charge leaves for a band weren't aimed at, and don't count. A move of under 2.5 Å counts only if the ion both loses a metal and gains one. Changing places with an O was hardly searched. A hop may only cross the void that it's in, and leaving that can take several times as much, so the lowest doesn't show how mobile it is. A hop's barrier is r²SCAN's highest saddle over the start, with no zero-point energy or correction for images. Where it has several, those within 0.1 eV of that one were tested too, and some lower ones, as where its prefactor is large. Its rate adds the waiting time over any of them that lengthens the wait by a quarter or more in some method. An untested one may still be the slowest. A rate is along that one way, and counts no time in any minimum but the start. A hop's end may fall further. A single hop may be undone, so these aren't the activation energies of diffusion. Climbing-image nudged elastic bands (NEBs) ran towards the likeliest neighbouring minima. A saddle was sought at each hump, and any that converged was relaxed down both sides, until saddles, or NEBs with no hump, joined the two ends, or a few rounds had run. The lowest hops found are given, with each sort of end in turn. Rates are from harmonic transition-state theory with quantum modes and no thermal expansion, times Skodje and Truhlar's tunnelling factor for a parabolic barrier. A prefactor is one saddle's rate divided by exp(−barrier/kT), so it includes the zero-point energy, which the barrier leaves out. Every method's rate has r²SCAN's prefactor, in which any other mode within 15 cm⁻¹ of zero counts as 15. The modes are the whole cell's, at the lower cutoff. Structures and charges are r²SCAN's. A way that was still unjoined after a few rounds of NEBs was dropped, unless those put it under every joined hop, in which case more were run. In, Ga and Zn count as bonded to O, F or N within 2.65, 2.35 and 2.5 Å, and to Cl within 0.35 more. Two anions are bonded within 2.1 Å, or 2.3 with Cl. A metal's count of O leaves out an added O₂. Its bond to O is broken or made if it passes that length by 0.15 Å on both sides.", "film's_making": "The film is modelled by 7 cubic, periodic and stoichiometric cells of 153 atoms, with no surface and no hydrogen of their own. A learned potential cooled each from a melt, at 30 K/ps from 1,900 to 700 K, at no pressure. Most compositions were cooled more slowly, but those like this one then tend to crystallise. 3 more of this film's cells were dropped for beginning to crystallise. r²SCAN relaxed the cells to zero pressure, though a cube keeps a shear stress of about 1 GPa, and aged them: it put a vacancy (neutral, and +2) or a proton at each O, or a hydride beside each metal atom, relaxed, undid that and relaxed again, and kept any form that was over 0.04 eV lower with no O–O or metal–metal bond. A wider search can still find lower ones. A sputtered or ALD film isn't made so, and its structure may differ.", "known_errors": "At 14 sites of seven such defects in two compositions, r²SCAN's search was repeated with about twice the starts and paths. Two, of F and Cl in an O's place, found lower starts and hadn't ended. Of the others' 14 lowest barriers, eight stayed within 0.05 eV, and six fell, by 3 to 23%, so a lower hop is often missed. Converged again in cells four times as large, in r²SCAN at the lower cutoff, 13 barriers moved by 0.06 eV (root mean square; 4% of their mean), and one of them by about 20%. Another, which moves 26 atoms, didn't converge there. At the same structures, 94 r²SCAN barriers, none of them O₂'s, differed in VASP by 0.05 eV (root mean square; 4% of their mean), and the oxide ion's by 9%. Against the RPA at the same structures, 131 barriers of F, Cl, N₂ and the oxide ion differed by 8% in r²SCAN, 4% in HSE06, 5% in DD-PBE0 and 14% in HISS (root mean squares, over their mean of 1.3 eV). These defects' prefactors weren't tested, and nor was the harmonic approximation.", "lab_check": "We know of no measured barrier or rate that is surely this defect's, so these values are unchecked.", "cell": {"atoms": "In18 Zn54 O81", "side_Å": 12.36, "film's_density_g/cm³": 6.03}, "site": "cell 4, site 120, an O that was chosen at random, apart from its cell's others", "charges": [{"charge": "−1", "start": {"it_is": "a fluoride ion", "its_anions": [{"atom": "F", "its_metals_(and_how_many_O_each_has)": "Zn at 2.04 Å (4 O), In at 2.31 Å (6 O), Zn at 2.36 Å (5 O)", "Bader_charge_e": -0.81}]}, "search": "21 relaxations at neighbouring places, 25 NEBs and 31 saddles, some of which may be the same", "hops": [{"hop": "F moves to another place", "its_move_Å": 4.95, "its_metals": {"kept": "none", "lost": "InZn2", "gained": "Zn3"}, "saddles_on_the_way": 1, "film's_change": {"furthest_move": "F by 4.95 Å", "move_over_0.5_Å": "1 F", "bonds_broken": "1 Zn–O", "bonds_made": "1 In–O"}, "saddle": {"its_unstable_mode_moves_most": "O", "its_anions": [{"atom": "F", "its_metals_(and_how_many_O_each_has)": "Zn at 2.03 Å (3 O), Zn at 2.25 Å (4 O), Zn at 2.26 Å (4 O), Zn at 2.28 Å (4 O)", "Bader_charge_e": -0.81}], "moving_O's_metals": "Zn at 1.87 Å (4 O), Zn at 1.88 Å (4 O), Zn at 1.94 Å (4 O)", "atoms_within_3.5_Å_of_the_moving_O_xyz": "O 0.00 0.00 0.00; Zn -0.68 1.53 0.84; Zn 0.01 -0.41 -1.84; Zn 1.02 -1.07 1.25; F -0.09 -2.61 0.04; Zn 2.51 1.42 0.78; O -2.10 2.20 -0.33; Zn -1.98 -2.28 -0.60; O 0.95 2.54 1.46; O 2.78 0.73 -1.21; O -0.11 1.41 -2.83; O 2.38 -2.07 0.32; O 2.15 0.30 2.43; O -0.04 -1.77 2.73; O -1.26 -1.91 -2.35; Zn 2.65 -1.27 -1.46; O -1.74 1.40 2.50; Zn -2.07 1.64 -2.20; Zn -0.80 -0.11 3.34; O 1.41 -1.33 -2.90", "imaginary_wavenumber_cm⁻¹": 59}, "end": {"it_is": "a fluoride ion", "its_anions": [{"atom": "F", "its_metals_(and_how_many_O_each_has)": "Zn at 1.99 Å (4 O), Zn at 2.05 Å (4 O), Zn at 2.34 Å (4 O)", "Bader_charge_e": -0.81}]}, "end_over_the_start_eV": {"r²SCAN": 0.63, "HSE06": 0.66, "DD-PBE0": 0.66, "HISS": 0.75, "HSE06, relaxed": 0.67}, "barrier_eV": {"r²SCAN": 1.22, "HSE06": 1.21, "DD-PBE0": 1.21, "HISS": 1.16, "HSE06, relaxed": 1.21}, "barrier's_range_across_methods": {"eV": 0.06, "percent_of_their_mean": 5}, "zero-point_change_eV": 0.04, "rates": {"100 °C": {"prefactor_THz": 0.16, "log10_of_the_rate_per_second": {"r²SCAN": -5.3, "HSE06": -5.2, "DD-PBE0": -5.1, "HISS": -4.5, "HSE06, relaxed": -5.2}, "range_in_decades": 0.8}, "250 °C": {"prefactor_THz": 0.19, "log10_of_the_rate_per_second": {"r²SCAN": -0.5, "HSE06": -0.4, "DD-PBE0": -0.4, "HISS": 0.1, "HSE06, relaxed": -0.4}, "range_in_decades": 0.6}, "400 °C": {"prefactor_THz": 0.2, "log10_of_the_rate_per_second": {"r²SCAN": 2.2, "HSE06": 2.2, "DD-PBE0": 2.2, "HISS": 2.6, "HSE06, relaxed": 2.2}, "range_in_decades": 0.4}}}, {"hop": "F moves to another place", "its_move_Å": 3.87, "its_metals": {"kept": "Zn", "lost": "InZn", "gained": "Zn2"}, "saddles_on_the_way": 3, "film's_change": {"furthest_move": "F by 3.87 Å", "move_over_0.5_Å": "1 F, 4 Zn and 3 O", "bonds_broken": "6 Zn–O", "bonds_made": "4 Zn–O"}, "saddle": {"its_unstable_mode_moves_most": "F", "its_anions": [{"atom": "F", "its_metals_(and_how_many_O_each_has)": "Zn at 1.92 Å (3 O), Zn at 2.02 Å (3 O), Zn at 2.36 Å (4 O)", "Bader_charge_e": -0.8}], "atoms_within_3.5_Å_of_the_moving_F_xyz": "F 0.00 0.00 0.00; Zn 1.54 -1.14 0.04; Zn 0.28 2.00 -0.12; O -1.64 1.66 0.12; Zn -1.79 0.19 1.53; O 0.31 -2.47 -0.89; O 1.57 -0.84 1.96; Zn -2.16 0.51 -1.49; O 1.20 1.73 -1.83; O -1.51 -1.87 1.46; In -1.83 -2.50 -0.58; Zn 0.23 -2.34 2.24; O 3.01 -0.63 -1.09; O -1.47 -0.85 -2.82", "imaginary_wavenumber_cm⁻¹": 36}, "end": {"it_is": "a fluoride ion", "its_anions": [{"atom": "F", "its_metals_(and_how_many_O_each_has)": "Zn at 2.00 Å (3 O), Zn at 2.07 Å (3 O), Zn at 2.19 Å (3 O)", "Bader_charge_e": -0.81}]}, "end_over_the_start_eV": {"r²SCAN": 0.81, "HSE06": 0.76, "DD-PBE0": 0.76, "HISS": 0.67, "HSE06, relaxed": 0.76}, "barrier_eV": {"r²SCAN": 1.42, "HSE06": 1.38, "DD-PBE0": 1.38, "HISS": 1.34}, "barrier's_range_across_methods": {"eV": 0.08, "percent_of_their_mean": 6}, "zero-point_change_eV": 0.05, "rates": {"100 °C": {"prefactor_THz": 0.28, "log10_of_the_rate_per_second": {"r²SCAN": -7.8, "HSE06": -7.2, "DD-PBE0": -7.3, "HISS": -6.7}, "range_in_decades": 1.1}, "250 °C": {"prefactor_THz": 0.34, "log10_of_the_rate_per_second": {"r²SCAN": -2.2, "HSE06": -1.8, "DD-PBE0": -1.8, "HISS": -1.4}, "range_in_decades": 0.8}, "400 °C": {"prefactor_THz": 0.38, "log10_of_the_rate_per_second": {"r²SCAN": 0.9, "HSE06": 1.2, "DD-PBE0": 1.2, "HISS": 1.5}, "range_in_decades": 0.6}}, "notes": ["At the saddle, a run in relaxed HSE06 failed."]}], "barriers_of_the_other_hops_that_were_found,_in_r²SCAN_at_the_lower_cutoff_eV": [1.56, 1.66, 1.82]}], "note_on_the_runs": "A run of rough relaxations has up to four, with the time of all and the steps of the longest.", "run_times": ["rough r²SCAN relaxations of a search, in our DFT code, 6 runs (154 atoms): 341 to 532 s each on 4 vCPUs (AMD EPYC, Intel Xeon).", "rough r²SCAN bands, with their saddles and descents, in our DFT code, 25 runs (154 atoms): 369 to 4,698 s each on 4 vCPUs (AMD EPYC, Intel Xeon).", "r²SCAN saddle search and single point, in our DFT code, 2 runs (154 atoms): 529 to 671 s each on 8 vCPUs (Intel Xeon).", "single points in HSE06, DD-PBE0, HISS, with the search for lower states, in our DFT code, 4 runs (154 atoms): 36 to 52 s each on one H100.", "HSE06 saddle search and single point, in our DFT code (154 atoms): 27 s on one H100.", "r²SCAN relaxation and single point, in our DFT code, 2 runs (154 atoms): 237 to 507 s each on 8 vCPUs (Intel Xeon).", "HSE06 relaxation and single point, in our DFT code, 2 runs (154 atoms): 20 to 21 s each on one H100.", "the whole cell's rough r²SCAN force constants, by finite differences, in our DFT code, 4 runs (154 atoms): 151 to 176 s each on one H100.", "single points in r²SCAN, HSE06, DD-PBE0, HISS, with the search for lower states, in our DFT code, 2 runs (154 atoms): 38 to 43 s each on one H100."]}